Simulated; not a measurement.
{"formula": "Fr4CmO4", "space_group": "C2/m", "property": "orbital make-up of the electronic states", "method": {"name": "r²SCAN+rVV10, with Löwdin's projections of the states", "program": "our DFT code", "known_error": "In our tests on 61 crystals, our DFT code and VASP agreed within 0.05 eV on a centre and 1 point on a share nine times in ten, but another choice of orbitals often changes a share by 10 to 60% of itself, and typically moves a centre by 0.1 eV, or by 0.3 for an early metal's d and 0.7 for a metal's p."}, "notes": ["Our DFT code projects the states on free atoms' orbitals, made orthogonal by Löwdin's method, and our own script averages over energy, so counts and shares are approximate.", "A shell's centre is the mean energy of the middle 80% of its filled states, over all its element's atoms, and its marks are the means around their 10% and 90% points. Its count includes its share of the bonds, so a formally empty shell has one too.", "What a shell has below the lowest energy that is counted, as in the 2s bands of N, O and F, is left out, so its count can be short.", "Energies are from the valence-band top, and states are counted down to −12 eV. A shell may have gaps between its marks, so its centre is a mean and needn't be a level. Weight in a distant band can pull a mark far out, and the centre too.", "In reality the 5f states of Cm are much changed by spin–orbit coupling and by correlation, which are left out, so their figures are only a rough guide.", "The shares of the highest filled and the lowest empty state are means over any states that are degenerate with them. Those within 0.3 eV can differ, since a flatter band nearby can outweigh that state.", "The rest of the states lies in shells that aren't named, such as most elements' outer s, or in no orbital, as between the atoms. Most metals' empty p shells aren't projected on, so their neighbours' counts and shares take in part of that weight.", "The d shell of Cm is wide enough to take in part of the neighbours' states, so its weight in the filled states can be too high.", "The remaining notes are on the crystal's structure and ground state.", "Nearly all the compounds of Cm and Fr from which the hull is built are copies of like elements' compounds, so a missing competing phase is likelier than usual.", "r²SCAN+rVV10 can choose the wrong magnetic order, or give one to a crystal that really has none."], "caution": "The crystal's structure or ground state is in some doubt; see the notes after the results.", "structure": {"cell": {"a": 14.033, "b": 3.825, "c": 10.273, "beta": 122.53}, "sites": [["Fr", "4i", 0.2069, 0, 0.8081], ["Fr", "4i", 0.4065, 0, 0.6194], ["Cm", "2a", 0, 0, 0], ["O", "4i", 0.1434, 0, 0.2249], ["O", "4i", 0.4273, 0, 0.0682]], "relaxed_in": "r²SCAN+rVV10", "starting_structure": "a guess, made by putting other elements into another crystal's structure, with its cell estimated from like compounds, by learned potentials and a fit to DFT's volumes"}, "values": {"filled_shells": {"Cm 6d": {"electrons_per_atom": 1.4, "centre_eV": -2.45, "lower_mark_eV": -6.0, "upper_mark_eV": -1.5}, "Cm 5f": {"electrons_per_atom": 6.9, "centre_eV": -1.77, "lower_mark_eV": -2.9, "upper_mark_eV": -0.5}, "O 2p": {"electrons_per_atom": 5.0, "centre_eV": -1.88, "lower_mark_eV": -3.4, "upper_mark_eV": -0.7}}, "shares_within_0.3_eV_of_the_valence_band_top_percent": {"O 2p": 59, "Cm 5f": 35, "the rest": 6}, "shares_within_0.3_eV_of_the_conduction_band_bottom_percent": {"O 2p": 45, "Cm 5f": 41, "the rest": 14}, "shares_of_the_highest_filled_state_percent": {"O 2p": 62, "Cm 5f": 33, "the rest": 5}, "shares_of_the_lowest_empty_state_percent": {"O 2p": 41, "Cm 5f": 40, "the rest": 19}}, "ground_state": {"method": "r²SCAN+rVV10", "program": "our DFT code", "energy_above_hull_meV_per_atom": 0, "magnetic_order": "antiferromagnetic"}, "notes_on_the_results": {"notes": ["The remaining notes are on the crystal's structure and ground state.", "At its size, the gap in r²SCAN+rVV10 is typically 20 to 40% too narrow, by our tests, and can be under half the real one."]}, "run_times": {"this_property": ["Our DFT code, r²SCAN+rVV10 single point with density of states (18 atoms, 80 k-points, 448-point k-mesh for the density of states, spin-polarised): 6.4 min on 16 vCPUs (Intel Xeon)."]}}